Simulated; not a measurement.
{"series": "Adsorption of AlMe2Cl on NHx-ended silicon nitride", "what_changes": "its form and face", "about": "These values are gathered from the members' own records, and the series may have further members that aren't given here. A pair of members is compared in the methods that have both. The methods disagree on it if two put it in opposite orders, each by more than any stated margin, and it's otherwise too close to tell if one is within that margin. Signs are counted likewise. A percentage is null where the mean size is within the margin. Agreement between methods doesn't show that they're right.", "quantities": [{"quantity": "adsorption energy, in eV", "methods_and_checks": ["Plane-wave PAW DFT, with one adsorbate in a periodic slab's cell. A learned potential proposed the poses, r²SCAN+rVV10 relaxed the best, and the other functionals took its lowest structure, which they relaxed again on metals and left as it was elsewhere, so another form may be lower in them. Each value is for the lowest structure found in which the adsorbate stays whole, counted from the clean slab and the free adsorbate, and is negative for binding. A member that reacted in every start, or in effect in its lowest structure, is missing. Reactions weren't searched for and no barrier was calculated, so a member with no remark on a lower product may be only metastable too. Members can also differ in their cell, as each one's coverage shows, and unlike surfaces in their slab's thickness and in how fully they're ended."], "members": [{"member": "β-Si₃N₄(0001) with 6.0 NH₂ and 6.0 NH per nm²", "note": "0.7 per nm²; Al bonded to the surface's N at 1.99 Å, hydrogen-bonded; counted from the monomer, though its vapour can be largely dimers; its class is unchecked against measurements", "r²SCAN+rVV10": -1.78, "rev-vdW-DF2": -1.6, "RPBE-D3": -1.65, "HSE06-D3": -1.9, "ωB97M-V": -1.75}, {"member": "β-Si₃N₄(10-10) with 4.5 NH₂ and 4.5 NH per nm²", "note": "0.8 per nm²; Al bonded to the surface's N at 1.99 Å, hydrogen-bonded; counted from the monomer, though its vapour can be largely dimers; its class is unchecked against measurements", "r²SCAN+rVV10": -1.97, "rev-vdW-DF2": -1.81, "RPBE-D3": -1.81, "HSE06-D3": -2.09, "ωB97M-V": -1.99}, {"member": "amorphous Si₃N₄ with 4.3 NH₂ and 4.3 NH per nm²", "note": "0.9 per nm²; Al bonded to the surface's N at 1.97 Å, hydrogen-bonded; counted from a metastable form of the clean slab; counted from the monomer, though its vapour can be largely dimers; its class is unchecked against measurements", "r²SCAN+rVV10": -1.98, "rev-vdW-DF2": -1.81, "RPBE-D3": -1.81, "HSE06-D3": -2.14, "ωB97M-V": -2.0}], "agreement": {"margin": 0.05, "all methods": {"on_each_member's_sign": {"agree": 3, "disagree": 0}, "on_each_pair's_order": {"agree": 2, "disagree": 0, "too_close_to_tell": 1}}, "rev-vdW-DF2 against r²SCAN+rVV10": {"on_each_member's_sign": {"agree": 3, "disagree": 0}, "on_each_pair's_order": {"agree": 2, "disagree": 0, "too_close_to_tell": 1}, "mean_difference": 0.17, "mean_absolute_difference_as_percent_of_the_mean_size": 8.9, "mean_absolute_difference_in_changes_between_members_as_percent_of_their_mean_size": 10.0}, "RPBE-D3 against r²SCAN+rVV10": {"on_each_member's_sign": {"agree": 3, "disagree": 0}, "on_each_pair's_order": {"agree": 2, "disagree": 0, "too_close_to_tell": 1}, "mean_difference": 0.153, "mean_absolute_difference_as_percent_of_the_mean_size": 8.0, "mean_absolute_difference_in_changes_between_members_as_percent_of_their_mean_size": 20.0}, "HSE06-D3 against r²SCAN+rVV10": {"on_each_member's_sign": {"agree": 3, "disagree": 0}, "on_each_pair's_order": {"agree": 2, "disagree": 0, "too_close_to_tell": 1}, "mean_difference": -0.133, "mean_absolute_difference_as_percent_of_the_mean_size": 7.0, "mean_absolute_difference_in_changes_between_members_as_percent_of_their_mean_size": 20.0}, "ωB97M-V against r²SCAN+rVV10": {"on_each_member's_sign": {"agree": 3, "disagree": 0}, "on_each_pair's_order": {"agree": 2, "disagree": 0, "too_close_to_tell": 1}, "mean_difference": -0.00333, "mean_absolute_difference_as_percent_of_the_mean_size": 1.2, "mean_absolute_difference_in_changes_between_members_as_percent_of_their_mean_size": 25.0}}}]}